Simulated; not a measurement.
{"formula": "InNb3(PO4)6", "space_group": "R3", "property": "surface energy and band edges", "of": {"face": "(1 0 -1 1)", "terminations": ["InO, with O at 0.53 Å beneath it as cut", "O, with PO at 0.25 Å, O at 0.47 Å and O at 0.66 Å beneath it as cut"]}, "method": {"name": "r²SCAN on a slab, with HSE06 for the band edges that are marked so", "program": "dft", "known_error": "We haven't tested such a face's values against measurement."}, "notes": ["The cut breaks 4.4 In–O (2.11 to 2.13 Å), 2.9 P–O (1.55 Å) and 1.5 Nb–O (2.00 Å) bonds per nm², for the two new faces together.", "The slab's two sides differ, so its energy and stress are their means, and any pair of numbers is in the order of the terminations.", "The slab is bare and stoichiometric. A learned potential (PET-OMat) chose its cut and starting positions, from which r²SCAN relaxed it, with its middle held. A reconstruction may have been missed.", "The remaining notes are on the crystal's structure and ground state.", "In a wide-gap oxide of Ti, V, Nb, Ta, Mo or W, the gap in r²SCAN is typically 0 to 15% below the measured edge of absorption, by our tests."], "caution": "Some of these results are doubtful; see the notes after them.", "values": {"mean_surface_energy_J_per_m2": 1.41, "ionisation_energy_eV": null, "electron_affinity_eV": null, "mean_tensile_surface_stress_averaged_over_directions_N_per_m": -0.3, "outer_atoms_move_out_from_slab_middle_A": [{"In": -0.55, "O": -0.1}, {"O": 0.28}]}, "structure": {"cell": {"a": 8.691, "c": 22.374}, "sites": [["In", "3a", 0, 0, 0.0006], ["Nb", "3a", 0, 0, 0.2186], ["Nb", "3a", 0, 0, 0.5009], ["Nb", "3a", 0, 0, 0.7171], ["P", "9b", 0.0019, 0.7181, 0.1087], ["P", "9b", 0.0557, 0.3835, 0.2763], ["O", "9b", 0.0058, 0.8136, 0.4545], ["O", "9b", 0.0174, 0.1902, 0.2689], ["O", "9b", 0.0531, 0.8432, 0.7647], ["O", "9b", 0.0616, 0.8389, 0.0558], ["O", "9b", 0.1588, 0.4811, 0.2199], ["O", "9b", 0.1594, 0.6874, 0.8322], ["O", "9b", 0.1704, 0.4431, 0.6143], ["O", "9b", 0.1803, 0.4631, 0.3307]], "relaxed_in": "r²SCAN", "starting_structure": "a guess, made by putting other elements into another crystal's structure, and relaxing or resizing it with learned potentials", "slab": {"atoms": 102, "thickness_A": 21.4, "surface_cell": {"a": 8.69, "b": 8.99, "gamma": 118.9}}}, "ground_state": {"method": "r²SCAN", "program": "dft", "energy_above_hull_meV_per_atom": 0, "magnetic_order": "none"}, "notes_on_the_results": {"notes": ["Once relaxed, the slab seems to have an electric field inside, which tilts its levels from one face to the other. So its levels are unreliable, and aren't given as values.", "Relaxing moves O atoms by up to 2.0 Å, so the values are of a face that has rearranged, and may no longer end as it was cut.", "The slab has a gap of at most 0.2 eV, because its faces have states of their own or charge passes between them. Moments or a larger reconstruction could widen the gap and lower the energy.", "The surface stress isn't converged with thickness: a thinner slab gives -0.7 N/m."]}, "run_times": {"this_property": ["The learned potential PET-OMat, first guess at the structure, which DFT may not use (34 atoms): 19 s on 4 vCPUs (AMD EPYC).", "The learned potential PET-OMat, screening and relaxations of candidate slabs, 6 runs: from 8 s (at most 128 atoms) to 11 min (at most 200 atoms, 5 faces) on 16 vCPUs, summing to 34 min.", "r²SCAN single point, 26 runs: from 15 s (34 atoms, 36 k-points) to 24 min (204 atoms, 20 k-points, cell with vacuum) on 16 vCPUs (Intel Xeon), summing to 2.3 h.", "r²SCAN single point, 3 runs (34 atoms, 36 k-points): 50 s each on 4 vCPUs (Intel Xeon), summing to 2.5 min.", "r²SCAN relaxation in a fixed cell, 7 runs (cell with vacuum): from 93 s (68 atoms, 4 k-points, 18 steps) to 16 min (204 atoms, 4 k-points, 21 steps) on 16 vCPUs (Intel Xeon), summing to 46 min.", "r²SCAN single point with band energies, 3 runs (cell with vacuum): from 9.3 min (170 atoms, 12 k-points, bands at 17 k-points) to 15 min (102 atoms, 49 k-points, bands at 20 k-points) on 16 vCPUs (Intel Xeon), summing to 34 min.", "r²SCAN single point with band energies (34 atoms, 16 k-points, bands at 1 k-point): 14 s on 4 vCPUs (Intel Xeon).", "HSE06 single point with band energies (34 atoms, 16 k-points, bands at 4 k-points): 99 s on 16 vCPUs (Intel Xeon).", "HSE06 single point, 2 runs (cell with vacuum): 3.5 min (102 atoms, 4 k-points) and 4.0 min (68 atoms, 9 k-points) on 16 vCPUs (Intel Xeon).", "Together these used 70 vCPU-hours.", "These runs were for 5 cuts of its faces together."]}}